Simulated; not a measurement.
{"formula": "MgRh2B2", "space_group": "Fddd", "property": "plasma frequency and Fermi velocity", "method": {"name": "r²SCAN", "program": "The DFT code and BoltzTraP2 26.3.1", "known_error": "In our tests on 28 metals, its plasma frequencies missed the measured ones by 13% in the median and were mostly too high, most of all in the magnets Fe and FeSn, at 1.7 and 2.6 times the measured."}, "notes": ["BoltzTraP2 interpolated the bands from 15314 irreducible k-points. The sums over the Fermi surface are at 300 K, without spin–orbit coupling. The plasma frequency is Drude's, unscreened. All electrons are taken to have one mean free path λ, which isn't calculated. Correlations that make electrons heavier are left out."], "caution": "The crystal's structure or ground state is in some doubt; see the notes after the results.", "structure": {"origin_choice": 2, "cell": {"a": 5.277, "b": 9.154, "c": 11.06}, "sites": [["Mg", "8a", 0.125, 0.125, 0.125], ["Rh", "16g", 0.125, 0.125, 0.5009], ["B", "16f", 0.125, 0.4477, 0.125]], "relaxed_in": "r²SCAN", "starting_structure": "a guess, made by putting other elements into another crystal's structure, and relaxing or resizing it with learned potentials"}, "values": {"plasma_frequency_eV": 1.71, "rms_fermi_velocity_1e5_m_per_s": 5.02, "resistivity_times_mean_free_path_1e-16_ohm_m2": 89.7, "lowest_plasma_frequency_eV": 1.03, "highest_plasma_frequency_eV": 2.29, "resistivity_times_mean_free_path_along_best_axis_1e-16_ohm_m2": 53.1, "resistivity_times_mean_free_path_along_worst_axis_1e-16_ohm_m2": 208}, "ground_state": {"method": "r²SCAN", "program": "dft", "energy_above_hull_meV_per_atom": 62, "magnetic_order": "none"}, "notes_on_the_results": {"notes": ["The plasma frequency is 2.29 eV along b, 1.56 along c and 1.03 along a, with a root mean square of 1.71. On their own k-mesh, these sums have 0.059 states per eV and atom at the Fermi level.", "The resistivity times λ is 53.1 × 10⁻¹⁶ Ω m² along b, 102 along c and 208 along a, with a harmonic mean of 89.7.", "The remaining notes are on the crystal's structure and ground state.", "Another structure of this formula, one built by analogy with a form of BaRh₂B₂, in space group I4/mmm, lies 61 meV per atom below the crystal."]}, "run_times": {"this_property": ["r²SCAN single point with band energies, 23 runs (10 atoms, 360 k-points): from 7 s (bands at 115 k-points) to 39 s (bands at 1,702 k-points) on 16 vCPUs, summing to 7.5 min.", "BoltzTraP2, band interpolation and Boltzmann transport, 4 runs (10 atoms, 4 bands): from 3 s (115 irreducible k-points) to 27 s (1,984 irreducible k-points) on 4 vCPUs (AMD EPYC), summing to 40 s.", "BoltzTraP2, band interpolation and Boltzmann transport, 2 runs (10 atoms, 4 bands): 1.9 min (5,782 irreducible k-points) and 17 min (15,314 irreducible k-points) on 32 vCPUs.", "Together these used 12 vCPU-hours."]}}